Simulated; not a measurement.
{"series": "Thermal ALD from TiCpCl3 and Al(CH3)2Cl and then H2", "what_changes": "the film or its face", "about": "These values are gathered from the members' own records, and the series may have further members that aren't given here. A pair of members is compared in the methods that have both. The methods disagree on it if two put it in opposite orders, each by more than any stated margin, and it's otherwise too close to tell if one is within that margin. Signs are counted likewise. A percentage is null where the mean size is within the margin. Agreement between methods doesn't show that they're right.", "quantities": [{"quantity": "the lowest temperature at which one dose of the precursor by itself leaves a C atom a nm² in broken ligands, in K", "methods_and_checks": ["Our own mean-field simulations of thermal ALD on one face of the film, every 25 °C from 50 to 650 °C, with rate constants from plane-wave DFT: rev-vdW-DF2's structures and vibrations, and each functional's single points. Doses are 10 Pa of the precursor for 2 s and 100 Pa of each co-reactant for 10 s. optB88-vdW is close kin to rev-vdW-DF2, and RPBE has no dispersion, which can give a molecule a false barrier to landing. The model has only the film's own surface and buries free carbon only where a quantity says so, so it can miss the decomposition that ends a real window. It assumes that by-products never return, so that an uphill cycle can run, that a dose of Si or B limits itself, and that just one layer of a compound film can react in a cycle, and mixes freely. It also assumes that H and a co-reactant's own species don't crowd the precursor's, though in DFT's layers they do. Many windows rest on that, so a note gives rev-vdW-DF2's value with shared crowding where it differs. Each cycle has its own list of steps, whose choice can change a carbon-bearing precursor's growth hundreds of times, and decide whether there is any. A full layer can jam, since a step's products need their whole size in it, which can give a false lack of growth. Growth can be very sensitive to those sizes: making one residue 7% smaller cut one cycle's a hundredfold, and giving fragments that differ only in H their own sizes, in place of one, moved some onsets by over 200 K, in several functionals alike. Growth counts as the film's where it's near its composition, the precursor doesn't go on depositing with its residues, and no one foreign solid stays favoured, with over one atom a nm² of its foreign elements on the face, through all the doses (in unlimited growth, the precursor's) of the last cycle, or of most of the last ones where they swing. One usually is after some dose, so a real film may be impure. Growth doesn't count as self-limited where a longer dose of the precursor, or of a co-reactant with Al or Zn, was found to raise the deposit steeply, to several layers. All four functionals put every checked deposition from a halide, a carbonyl or RuO4 too far uphill, by about half of its enthalpy's mean size, so a lack of growth, or etching, may be false even where they agree. This model missed our pass mark against published processes (70% of each outcome right, and temperatures within 50 K, better than guessing their median and 75% in order). So did an earlier version, whose cases guided its changes. It ran at its own doses, on flat faces, and is fitted to no case, but wasn't built blind to any. Growth counted, self-limited or not, at any temperature that the paper tried, unless one foreign solid stayed favoured. The figures are rev-vdW-DF2's. Its new cases are too few for a pass. Of 6 processes that grew the metal, it grew it in 3, but all of those are just old cases with one more dose. In 6 that grew an oxide or a nitride, it grew no metal, but nothing else either. For 7 precursors, its temperatures of decomposition were a mean 219 K from the published ones (42% of the absolute temperature; +162 K with its sign), or 120 K (23%; +40 K) if their carbon can become graphite, against 85 K for guessing their median. Many of the published ones are only upper bounds, and one is disputed. On the old cases, which are no test of the changes, it grew the metal in 19 of the 24 that did (RPBE in 4, and rev-vdW-DF2 in 2 if every adsorbate crowds every other), and wrongly in 3 of the 11 that didn't. It was off by 78 K (16%; +58 K) in 18 lowest reported temperatures of growth, against 47 K for guessing, and by 267 K (50%; +255 K) in 8 of decomposition, or 126 K (24%; +37 K) with graphite, against 86 K. Temperatures outside 50 to 650 °C count as those ends, and without graphite 9 of the 15 precursors didn't decompose below 650 °C. Most of the processes that grew the metal burn the ligands of Ru, Rh or Ir, and none confirms the model's growth from a chloride, or of a silicide or an aluminide. The model also missed our pass mark on published processes for Co, Cu, Ni, Pt, W and four nitrides, with no silicide or aluminide among them. They were listed beforehand, but the model was then changed after runs on closely related cycles, and a few weren't calculated. In rev-vdW-DF2 it grew the metal in 13 of 15 that did (7 if every adsorbate crowds every other, and 4 in RPBE), though two of those were only a Cu precursor's own decomposition. The count stayed at 13 until more of nitrogen's steps were added, which made it 14, but that came after these results had been seen, so the gain is no test. It grew the metal in just 2 of 12 more that had been set aside as poorer tests. It grew a conducting nitride in 2 of 10 that did, and only from 450 °C. Of 28 that gave an oxide, another nitride or nothing, it wrongly grew the conductor in 11 (4 with that crowding), and nothing in 14. With O₂ or O₃ as the only co-reactant, all 12 processes of Co, Cu, Ni and W really gave oxides, but it gave the metal in 7. It was off by a mean 122 K (23% of the absolute temperature; +89 K with its sign) in 11 lowest reported temperatures of growth, most of all on the nitrides, against 79 K for guessing their median. In 11 temperatures of decomposition, many only bounds and none on Cu or Ni, it was off by 264 K (51%; +264 K), or 135 K (26%; +84 K) with graphite, against 66 K. Those figures count as 650 °C the 2 that didn't grow below that, and the 7 that didn't decompose (1 with graphite)."], "members": [{"member": "Al₃Ti(110)", "note": "None up to 923 K in RPBE. With shared crowding, 548 K. The precursor's carbon has no sink in the model's main runs, so any that stays shuts the face, and limits the growth by assumption. A lack of deposition by the precursor alone, or a window's upper end, is therefore no sign that it's stable. In the other limit, if its carbon can also become graphite with no barrier, which may be too easy, the precursor alone first goes on depositing at 350 °C in rev-vdW-DF2. Only bare C atoms and chains become graphite, so any other fragments can jam the face, and delay that by over 100 K. Near or below the simulated amounts of C*, DFT's layers rebuild the face or react, so their saturation is unsure, and a real face may go on reacting.", "rev-vdW-DF2": 498.0, "r²SCAN+rVV10": 573.0, "optB88-vdW": 548.0}, {"member": "γ-TiAl(110)", "note": "None up to 923 K in RPBE. With shared crowding, 698 K. The precursor's carbon has no sink in the model's main runs, so any that stays shuts the face, and limits the growth by assumption. A lack of deposition by the precursor alone, or a window's upper end, is therefore no sign that it's stable. In the other limit, if its carbon can also become graphite with no barrier, which may be too easy, the precursor alone first goes on depositing at 425 °C in rev-vdW-DF2. Only bare C atoms and chains become graphite, so any other fragments can jam the face, and delay that by over 100 K. Near or below the simulated amounts of C*, DFT's layers rebuild the face or react, so their saturation is unsure, and a real face may go on reacting.", "rev-vdW-DF2": 548.0, "r²SCAN+rVV10": 573.0, "optB88-vdW": 573.0}], "agreement": {"margin": 25.0, "all methods": {"on_each_member's_sign": {"agree": 2, "disagree": 0}, "on_each_pair's_order": {"agree": 0, "disagree": 0, "too_close_to_tell": 1}}, "r²SCAN+rVV10 against rev-vdW-DF2": {"on_each_member's_sign": {"agree": 2, "disagree": 0}, "on_each_pair's_order": {"agree": 0, "disagree": 0, "too_close_to_tell": 1}, "mean_difference": 50.0, "mean_absolute_difference_as_percent_of_the_mean_size": 9.6, "mean_absolute_difference_in_changes_between_members_as_percent_of_their_mean_size": 100.0}, "optB88-vdW against rev-vdW-DF2": {"on_each_member's_sign": {"agree": 2, "disagree": 0}, "on_each_pair's_order": {"agree": 0, "disagree": 0, "too_close_to_tell": 1}, "mean_difference": 37.5, "mean_absolute_difference_as_percent_of_the_mean_size": 7.2, "mean_absolute_difference_in_changes_between_members_as_percent_of_their_mean_size": 50.0}}}, {"quantity": "the lowest temperature at which the precursor by itself goes on depositing if its carbon can also become graphite with no barrier, in K", "methods_and_checks": ["Our own mean-field simulations of thermal ALD on one face of the film, every 25 °C from 50 to 650 °C, with rate constants from plane-wave DFT: rev-vdW-DF2's structures and vibrations, and each functional's single points. Doses are 10 Pa of the precursor for 2 s and 100 Pa of each co-reactant for 10 s. optB88-vdW is close kin to rev-vdW-DF2, and RPBE has no dispersion, which can give a molecule a false barrier to landing. The model has only the film's own surface and buries free carbon only where a quantity says so, so it can miss the decomposition that ends a real window. It assumes that by-products never return, so that an uphill cycle can run, that a dose of Si or B limits itself, and that just one layer of a compound film can react in a cycle, and mixes freely. It also assumes that H and a co-reactant's own species don't crowd the precursor's, though in DFT's layers they do. Many windows rest on that, so a note gives rev-vdW-DF2's value with shared crowding where it differs. Each cycle has its own list of steps, whose choice can change a carbon-bearing precursor's growth hundreds of times, and decide whether there is any. A full layer can jam, since a step's products need their whole size in it, which can give a false lack of growth. Growth can be very sensitive to those sizes: making one residue 7% smaller cut one cycle's a hundredfold, and giving fragments that differ only in H their own sizes, in place of one, moved some onsets by over 200 K, in several functionals alike. Growth counts as the film's where it's near its composition, the precursor doesn't go on depositing with its residues, and no one foreign solid stays favoured, with over one atom a nm² of its foreign elements on the face, through all the doses (in unlimited growth, the precursor's) of the last cycle, or of most of the last ones where they swing. One usually is after some dose, so a real film may be impure. Growth doesn't count as self-limited where a longer dose of the precursor, or of a co-reactant with Al or Zn, was found to raise the deposit steeply, to several layers. All four functionals put every checked deposition from a halide, a carbonyl or RuO4 too far uphill, by about half of its enthalpy's mean size, so a lack of growth, or etching, may be false even where they agree. This model missed our pass mark against published processes (70% of each outcome right, and temperatures within 50 K, better than guessing their median and 75% in order). So did an earlier version, whose cases guided its changes. It ran at its own doses, on flat faces, and is fitted to no case, but wasn't built blind to any. Growth counted, self-limited or not, at any temperature that the paper tried, unless one foreign solid stayed favoured. The figures are rev-vdW-DF2's. Its new cases are too few for a pass. Of 6 processes that grew the metal, it grew it in 3, but all of those are just old cases with one more dose. In 6 that grew an oxide or a nitride, it grew no metal, but nothing else either. For 7 precursors, its temperatures of decomposition were a mean 219 K from the published ones (42% of the absolute temperature; +162 K with its sign), or 120 K (23%; +40 K) if their carbon can become graphite, against 85 K for guessing their median. Many of the published ones are only upper bounds, and one is disputed. On the old cases, which are no test of the changes, it grew the metal in 19 of the 24 that did (RPBE in 4, and rev-vdW-DF2 in 2 if every adsorbate crowds every other), and wrongly in 3 of the 11 that didn't. It was off by 78 K (16%; +58 K) in 18 lowest reported temperatures of growth, against 47 K for guessing, and by 267 K (50%; +255 K) in 8 of decomposition, or 126 K (24%; +37 K) with graphite, against 86 K. Temperatures outside 50 to 650 °C count as those ends, and without graphite 9 of the 15 precursors didn't decompose below 650 °C. Most of the processes that grew the metal burn the ligands of Ru, Rh or Ir, and none confirms the model's growth from a chloride, or of a silicide or an aluminide. The model also missed our pass mark on published processes for Co, Cu, Ni, Pt, W and four nitrides, with no silicide or aluminide among them. They were listed beforehand, but the model was then changed after runs on closely related cycles, and a few weren't calculated. In rev-vdW-DF2 it grew the metal in 13 of 15 that did (7 if every adsorbate crowds every other, and 4 in RPBE), though two of those were only a Cu precursor's own decomposition. The count stayed at 13 until more of nitrogen's steps were added, which made it 14, but that came after these results had been seen, so the gain is no test. It grew the metal in just 2 of 12 more that had been set aside as poorer tests. It grew a conducting nitride in 2 of 10 that did, and only from 450 °C. Of 28 that gave an oxide, another nitride or nothing, it wrongly grew the conductor in 11 (4 with that crowding), and nothing in 14. With O₂ or O₃ as the only co-reactant, all 12 processes of Co, Cu, Ni and W really gave oxides, but it gave the metal in 7. It was off by a mean 122 K (23% of the absolute temperature; +89 K with its sign) in 11 lowest reported temperatures of growth, most of all on the nitrides, against 79 K for guessing their median. In 11 temperatures of decomposition, many only bounds and none on Cu or Ni, it was off by 264 K (51%; +264 K), or 135 K (26%; +84 K) with graphite, against 66 K. Those figures count as 650 °C the 2 that didn't grow below that, and the 7 that didn't decompose (1 with graphite)."], "members": [{"member": "Al₃Ti(110)", "note": "No temperature can be given in RPBE. The precursor's carbon has no sink in the model's main runs, so any that stays shuts the face, and limits the growth by assumption. A lack of deposition by the precursor alone, or a window's upper end, is therefore no sign that it's stable. In the other limit, if its carbon can also become graphite with no barrier, which may be too easy, the precursor alone first goes on depositing at 350 °C in rev-vdW-DF2. Only bare C atoms and chains become graphite, so any other fragments can jam the face, and delay that by over 100 K. Near or below the simulated amounts of C*, DFT's layers rebuild the face or react, so their saturation is unsure, and a real face may go on reacting.", "rev-vdW-DF2": 623.0, "r²SCAN+rVV10": 648.0, "optB88-vdW": 623.0}, {"member": "γ-TiAl(110)", "note": "No temperature can be given in RPBE. With shared crowding, 723 K. The precursor's carbon has no sink in the model's main runs, so any that stays shuts the face, and limits the growth by assumption. A lack of deposition by the precursor alone, or a window's upper end, is therefore no sign that it's stable. In the other limit, if its carbon can also become graphite with no barrier, which may be too easy, the precursor alone first goes on depositing at 425 °C in rev-vdW-DF2. Only bare C atoms and chains become graphite, so any other fragments can jam the face, and delay that by over 100 K. Near or below the simulated amounts of C*, DFT's layers rebuild the face or react, so their saturation is unsure, and a real face may go on reacting.", "rev-vdW-DF2": 698.0, "r²SCAN+rVV10": 773.0, "optB88-vdW": 698.0}], "agreement": {"margin": 25.0, "all methods": {"on_each_member's_sign": {"agree": 2, "disagree": 0}, "on_each_pair's_order": {"agree": 1, "disagree": 0}}, "r²SCAN+rVV10 against rev-vdW-DF2": {"on_each_member's_sign": {"agree": 2, "disagree": 0}, "on_each_pair's_order": {"agree": 1, "disagree": 0}, "mean_difference": 50.0, "mean_absolute_difference_as_percent_of_the_mean_size": 7.6, "mean_absolute_difference_in_changes_between_members_as_percent_of_their_mean_size": 66.7}, "optB88-vdW against rev-vdW-DF2": {"on_each_member's_sign": {"agree": 2, "disagree": 0}, "on_each_pair's_order": {"agree": 1, "disagree": 0}, "mean_difference": 0.0, "mean_absolute_difference_as_percent_of_the_mean_size": 0.0, "mean_absolute_difference_in_changes_between_members_as_percent_of_their_mean_size": 0.0}}}, {"quantity": "the width of the film's window of self-limited growth up to 400 °C, in K (25 for each temperature in it)", "methods_and_checks": ["Our own mean-field simulations of thermal ALD on one face of the film, every 25 °C from 50 to 650 °C, with rate constants from plane-wave DFT: rev-vdW-DF2's structures and vibrations, and each functional's single points. Doses are 10 Pa of the precursor for 2 s and 100 Pa of each co-reactant for 10 s. optB88-vdW is close kin to rev-vdW-DF2, and RPBE has no dispersion, which can give a molecule a false barrier to landing. The model has only the film's own surface and buries free carbon only where a quantity says so, so it can miss the decomposition that ends a real window. It assumes that by-products never return, so that an uphill cycle can run, that a dose of Si or B limits itself, and that just one layer of a compound film can react in a cycle, and mixes freely. It also assumes that H and a co-reactant's own species don't crowd the precursor's, though in DFT's layers they do. Many windows rest on that, so a note gives rev-vdW-DF2's value with shared crowding where it differs. Each cycle has its own list of steps, whose choice can change a carbon-bearing precursor's growth hundreds of times, and decide whether there is any. A full layer can jam, since a step's products need their whole size in it, which can give a false lack of growth. Growth can be very sensitive to those sizes: making one residue 7% smaller cut one cycle's a hundredfold, and giving fragments that differ only in H their own sizes, in place of one, moved some onsets by over 200 K, in several functionals alike. Growth counts as the film's where it's near its composition, the precursor doesn't go on depositing with its residues, and no one foreign solid stays favoured, with over one atom a nm² of its foreign elements on the face, through all the doses (in unlimited growth, the precursor's) of the last cycle, or of most of the last ones where they swing. One usually is after some dose, so a real film may be impure. Growth doesn't count as self-limited where a longer dose of the precursor, or of a co-reactant with Al or Zn, was found to raise the deposit steeply, to several layers. All four functionals put every checked deposition from a halide, a carbonyl or RuO4 too far uphill, by about half of its enthalpy's mean size, so a lack of growth, or etching, may be false even where they agree. This model missed our pass mark against published processes (70% of each outcome right, and temperatures within 50 K, better than guessing their median and 75% in order). So did an earlier version, whose cases guided its changes. It ran at its own doses, on flat faces, and is fitted to no case, but wasn't built blind to any. Growth counted, self-limited or not, at any temperature that the paper tried, unless one foreign solid stayed favoured. The figures are rev-vdW-DF2's. Its new cases are too few for a pass. Of 6 processes that grew the metal, it grew it in 3, but all of those are just old cases with one more dose. In 6 that grew an oxide or a nitride, it grew no metal, but nothing else either. For 7 precursors, its temperatures of decomposition were a mean 219 K from the published ones (42% of the absolute temperature; +162 K with its sign), or 120 K (23%; +40 K) if their carbon can become graphite, against 85 K for guessing their median. Many of the published ones are only upper bounds, and one is disputed. On the old cases, which are no test of the changes, it grew the metal in 19 of the 24 that did (RPBE in 4, and rev-vdW-DF2 in 2 if every adsorbate crowds every other), and wrongly in 3 of the 11 that didn't. It was off by 78 K (16%; +58 K) in 18 lowest reported temperatures of growth, against 47 K for guessing, and by 267 K (50%; +255 K) in 8 of decomposition, or 126 K (24%; +37 K) with graphite, against 86 K. Temperatures outside 50 to 650 °C count as those ends, and without graphite 9 of the 15 precursors didn't decompose below 650 °C. Most of the processes that grew the metal burn the ligands of Ru, Rh or Ir, and none confirms the model's growth from a chloride, or of a silicide or an aluminide. The model also missed our pass mark on published processes for Co, Cu, Ni, Pt, W and four nitrides, with no silicide or aluminide among them. They were listed beforehand, but the model was then changed after runs on closely related cycles, and a few weren't calculated. In rev-vdW-DF2 it grew the metal in 13 of 15 that did (7 if every adsorbate crowds every other, and 4 in RPBE), though two of those were only a Cu precursor's own decomposition. The count stayed at 13 until more of nitrogen's steps were added, which made it 14, but that came after these results had been seen, so the gain is no test. It grew the metal in just 2 of 12 more that had been set aside as poorer tests. It grew a conducting nitride in 2 of 10 that did, and only from 450 °C. Of 28 that gave an oxide, another nitride or nothing, it wrongly grew the conductor in 11 (4 with that crowding), and nothing in 14. With O₂ or O₃ as the only co-reactant, all 12 processes of Co, Cu, Ni and W really gave oxides, but it gave the metal in 7. It was off by a mean 122 K (23% of the absolute temperature; +89 K with its sign) in 11 lowest reported temperatures of growth, most of all on the nitrides, against 79 K for guessing their median. In 11 temperatures of decomposition, many only bounds and none on Cu or Ni, it was off by 264 K (51%; +264 K), or 135 K (26%; +84 K) with graphite, against 66 K. Those figures count as 650 °C the 2 that didn't grow below that, and the 7 that didn't decompose (1 with graphite)."], "members": [{"member": "Al₃Ti(110)", "note": "The precursor's carbon has no sink in the model's main runs, so any that stays shuts the face, and limits the growth by assumption. A lack of deposition by the precursor alone, or a window's upper end, is therefore no sign that it's stable. In the other limit, if its carbon can also become graphite with no barrier, which may be too easy, the precursor alone first goes on depositing at 350 °C in rev-vdW-DF2. Only bare C atoms and chains become graphite, so any other fragments can jam the face, and delay that by over 100 K. Near or below the simulated amounts of C*, DFT's layers rebuild the face or react, so their saturation is unsure, and a real face may go on reacting.", "rev-vdW-DF2": 0.0, "r²SCAN+rVV10": 0.0, "optB88-vdW": 0.0, "RPBE": 0.0}, {"member": "γ-TiAl(110)", "note": "The precursor's carbon has no sink in the model's main runs, so any that stays shuts the face, and limits the growth by assumption. A lack of deposition by the precursor alone, or a window's upper end, is therefore no sign that it's stable. In the other limit, if its carbon can also become graphite with no barrier, which may be too easy, the precursor alone first goes on depositing at 425 °C in rev-vdW-DF2. Only bare C atoms and chains become graphite, so any other fragments can jam the face, and delay that by over 100 K. No calculated solid limits how fast AlHCl2 can leave, so that volatility is assumed. Near or below the simulated amounts of C*, DFT's layers rebuild the face or react, so their saturation is unsure, and a real face may go on reacting.", "rev-vdW-DF2": 0.0, "r²SCAN+rVV10": 0.0, "optB88-vdW": 0.0, "RPBE": 0.0}], "agreement": {"margin": 25.0, "all methods but RPBE": {"on_each_member's_sign": {"agree": 0, "disagree": 0, "too_close_to_tell": 2}, "on_each_pair's_order": {"agree": 0, "disagree": 0, "too_close_to_tell": 1}}, "all methods": {"on_each_member's_sign": {"agree": 0, "disagree": 0, "too_close_to_tell": 2}, "on_each_pair's_order": {"agree": 0, "disagree": 0, "too_close_to_tell": 1}}, "r²SCAN+rVV10 against rev-vdW-DF2": {"on_each_member's_sign": {"agree": 0, "disagree": 0, "too_close_to_tell": 2}, "on_each_pair's_order": {"agree": 0, "disagree": 0, "too_close_to_tell": 1}, "mean_difference": 0.0, "mean_absolute_difference_as_percent_of_the_mean_size": null, "mean_absolute_difference_in_changes_between_members_as_percent_of_their_mean_size": null}, "optB88-vdW against rev-vdW-DF2": {"on_each_member's_sign": {"agree": 0, "disagree": 0, "too_close_to_tell": 2}, "on_each_pair's_order": {"agree": 0, "disagree": 0, "too_close_to_tell": 1}, "mean_difference": 0.0, "mean_absolute_difference_as_percent_of_the_mean_size": null, "mean_absolute_difference_in_changes_between_members_as_percent_of_their_mean_size": null}, "RPBE against rev-vdW-DF2": {"on_each_member's_sign": {"agree": 0, "disagree": 0, "too_close_to_tell": 2}, "on_each_pair's_order": {"agree": 0, "disagree": 0, "too_close_to_tell": 1}, "mean_difference": 0.0, "mean_absolute_difference_as_percent_of_the_mean_size": null, "mean_absolute_difference_in_changes_between_members_as_percent_of_their_mean_size": null}}}]}